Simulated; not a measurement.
{"material": "P4₂/mnm MgF₂(100) on Cmcm InI(010)", "family": "junctions of semiconductors and insulators", "design": {"substrate": "InI", "film": "MgF2", "fit": 1}, "method": "One abrupt interface between two stoichiometric slabs in vacuum, at 0 K, with the film strained to the substrate. Each crystal was relaxed beforehand in r²SCAN+rVV10 in VASP. The learned potential PET-MAD ranked its faces and endings, and with D3 chose the arrangement, and but for a ferromagnet set the film's thinning and inner displacements and each slab's far face, which DFT holds as they are. r²SCAN+rVV10 in our DFT code (PAW, 480 eV, dipole correction) relaxed up to 6 Å on each side of the interface, and the same atoms of each slab alone, for up to three pairs of endings. The values are those of the pair with the highest work of separation less what its two cuts cost in the potential. Band edges are those of the unstrained bulk crystals in HSE06, plus any spin–orbit shift from r²SCAN in VASP, lined up by the atoms' potentials in each slab's middle, and followed to the interface along any field there.", "check_against_measurements": {"summary": "The valence offsets were compared with published measurements on 103 pairs, whatever face was measured, and the conduction offsets on 40, many of them derived from measured gaps. They were 0.91 and 0.93 eV off (root mean square). Half of the valence offsets were within 0.38 eV, but 19 missed by over 1 eV, and the worst by 3.9 eV. Sorted afterwards, those with a face that is said to be made neutral by a partly filled plane, or with a warning of a field, did no better than predicting no change, and those with a gap of over 6 eV were about 1.2 eV off. The work and the dipole are unchecked. About a fifth of the library was added after this comparison: most of its magnets, ordered alloys and semimetals, every crystal of over 24 atoms, and those with Pr, Nd or a noble gas.", "properties": {"valence offset": {"bar": "missed, with a mean error in a change of 0.92 eV, against a bar of 0.35 and 1.76 for predicting no change", "least_change_taken_as_resolved": "0.95 eV"}, "conduction offset": {"bar": "missed, with a mean error in a change of 0.70 eV, against a bar of 0.35 and 1.42 for predicting no change", "least_change_taken_as_resolved": "0.95 eV"}}}, "known_limit": "Our DFT code often warns that a k-mesh, which is shifted off Γ, lacks the crystal's symmetry. For 107 bulk crystals with that warning, the HSE06 gaps were within 0.1 eV of VASP's. Its effect on the slabs is untested.", "warnings": ["Nothing tests whether the two crystals would react, or whether this interface could be grown. Other faces, endings or oxygen contents can give very different values."], "substrate": {"formula": "InI", "space_group": "Cmcm", "lattice_lengths_A": [4.852, 12.628, 4.711], "face": "(010)", "cells_in_the_ending": 1, "outer_planes_before_relaxing": "In, I at 0.6 Å", "hse06_gap_eV": 1.42, "spin_orbit_coupling_included": true, "bare_ionisation_energy_eV": 4.67, "bare_electron_affinity_eV": 3.25}, "film": {"formula": "MgF2", "space_group": "P4_2/mnm", "lattice_lengths_A": [4.586, 4.586, 3.027], "face": "(100)", "cells_in_the_ending": 1, "outer_planes_before_relaxing": "F, Mg at 0.9 Å, F at 1.8 Å, F at 2.3 Å", "hse06_gap_eV": 9.63, "spin_orbit_coupling_included": false, "bare_ionisation_energy_eV": 11.96, "bare_electron_affinity_eV": 2.33}, "fit": "5 cells of MgF₂(100) on 3 of InI(010), with [010] along [001], in 68.6 Å² and 168 atoms; the film is strained by +2.7% and −3.8% in the plane and +0.2% along its normal", "values": {"valence_offset_eV": -7.43, "conduction_offset_eV": 0.78, "work_of_separation_J_per_m2": 0.18, "shortest_distance_across_A": 2.93, "interface_dipole_eV": -0.14, "alignment": "straddling (type I), with the lower conduction edge in InI and the higher valence edge in InI"}, "standard_errors": {}, "definitions": {"valence_offset_eV": "The film's valence edge less the substrate's.", "conduction_offset_eV": "The film's conduction edge less the substrate's.", "work_of_separation_J_per_m2": "The energy to part the interface into two relaxed slabs, with the film still strained.", "shortest_distance_across_A": "The shortest distance between an atom of the substrate and one of the film.", "interface_dipole_eV": "How far joining raises the film's levels against the substrate's, from where a common vacuum level puts them."}, "search": ["the learned potential PET-MAD, with D3's dispersion, relaxed 32 placings, and has a work of separation of 0.25 J/m² for this one", "InI ends, before relaxing and in one cell of its face, in In, I at 0.6 Å", "MgF₂ ends, before relaxing and in one cell of its face, in F, Mg at 0.9 Å, F at 1.8 Å, F at 2.3 Å"], "other_endings": [], "bonding": "shortest distance across 2.93 Å (F–In, the film's atom first); contacts within 1.17 times their covalent radii and 0.7 Å of both atoms' shortest: none", "structure": {"cell_A": [[4.711, 0.0, 0.0], [0.0, 14.556, 0.0], [0.0, 0.0, 57.6]], "symbols": "In I I In In I I In In I I In In I I In In I I In In I I In In I I In In I I In In I I In In I I In In I I In In I I In F Mg F F Mg F F Mg F F Mg F F Mg F F Mg F F Mg F F Mg F F Mg F F Mg F F Mg F F Mg F F Mg F F Mg F F Mg F F Mg F F Mg F F Mg F F Mg F F Mg F F Mg F F Mg F F Mg F F Mg F F Mg F F Mg F F Mg F F Mg F F Mg F F Mg F F Mg F F Mg F F Mg F F Mg F F Mg F F Mg F F Mg F F Mg F F Mg F F Mg F", "substrate_atoms": 48, "positions_from_the_learned_potential_A": [[1.19, 4.85, 7.0], [3.54, 2.43, 7.57], [1.18, 0.0, 10.21], [3.53, 2.42, 10.79], [1.18, 2.43, 13.3], [3.53, 4.85, 13.89], [1.18, 2.43, 16.51], [3.53, 0.0, 17.1], [1.18, 4.85, 19.61], [3.53, 2.43, 20.2], [1.18, 0.0, 22.82], [3.53, 2.43, 23.41], [1.18, 2.43, 26.01], [3.53, 4.86, 26.46], [1.17, 2.41, 29.18], [3.54, 14.54, 29.67], [1.19, 9.7, 7.0], [3.54, 7.28, 7.57], [1.18, 4.85, 10.21], [3.53, 7.27, 10.79], [1.18, 7.28, 13.3], [3.53, 9.7, 13.89], [1.18, 7.28, 16.51], [3.53, 4.85, 17.1], [1.18, 9.7, 19.61], [3.53, 7.28, 20.2], [1.18, 4.85, 22.82], [3.53, 7.28, 23.41], [1.18, 7.27, 26.02], [3.53, 9.7, 26.41], [1.17, 7.3, 29.21], [3.56, 4.84, 29.77], [1.19, 14.55, 7.0], [3.54, 12.13, 7.57], [1.18, 9.7, 10.21], [3.53, 12.12, 10.79], [1.18, 12.13, 13.3], [3.53, 14.56, 13.89], [1.18, 12.13, 16.51], [3.53, 9.7, 17.1], [1.18, 14.56, 19.61], [3.53, 12.13, 20.2], [1.18, 9.7, 22.82], [3.53, 12.13, 23.41], [1.18, 12.12, 25.98], [3.53, 0.0, 26.38], [1.16, 12.14, 29.13], [3.54, 9.72, 29.72], [2.04, 10.48, 50.6], [2.64, 11.94, 49.58], [3.73, 10.48, 48.73], [1.3, 11.94, 48.16], [0.34, 10.48, 47.26], [4.09, 11.94, 46.35], [1.75, 10.48, 45.86], [2.69, 11.94, 44.94], [3.63, 10.48, 44.03], [1.28, 11.93, 43.56], [0.33, 10.48, 42.65], [4.11, 11.94, 41.73], [1.75, 10.48, 41.26], [2.69, 11.94, 40.35], [3.63, 10.48, 39.43], [1.28, 11.93, 38.96], [0.33, 10.48, 38.05], [4.12, 11.94, 37.11], [1.73, 10.48, 36.61], [2.7, 11.94, 35.75], [3.64, 10.48, 34.81], [1.38, 11.94, 34.24], [0.29, 10.48, 33.43], [4.36, 11.93, 32.4], [2.04, 13.39, 50.6], [2.64, 0.29, 49.58], [3.73, 13.39, 48.73], [1.3, 0.29, 48.16], [0.34, 13.39, 47.26], [4.09, 0.29, 46.35], [1.75, 13.39, 45.86], [2.69, 0.29, 44.94], [3.63, 13.39, 44.03], [1.28, 0.29, 43.56], [0.33, 13.39, 42.65], [4.11, 0.29, 41.73], [1.75, 13.4, 41.26], [2.69, 0.29, 40.35], [3.63, 13.39, 39.43], [1.28, 0.29, 38.96], [0.33, 13.39, 38.05], [4.11, 0.29, 37.11], [1.73, 13.39, 36.61], [2.7, 0.29, 35.74], [3.65, 13.39, 34.81], [1.37, 0.29, 34.24], [0.29, 13.38, 33.42], [4.44, 0.29, 32.35], [2.04, 1.75, 50.6], [2.64, 3.2, 49.58], [3.73, 1.75, 48.73], [1.3, 3.2, 48.16], [0.34, 1.75, 47.26], [4.09, 3.2, 46.35], [1.75, 1.75, 45.86], [2.69, 3.21, 44.94], [3.63, 1.75, 44.03], [1.28, 3.2, 43.56], [0.33, 1.75, 42.65], [4.11, 3.2, 41.73], [1.75, 1.75, 41.26], [2.69, 3.21, 40.35], [3.63, 1.75, 39.43], [1.28, 3.2, 38.96], [0.33, 1.75, 38.05], [4.11, 3.2, 37.11], [1.73, 1.74, 36.62], [2.69, 3.2, 35.75], [3.65, 1.74, 34.8], [1.37, 3.2, 34.25], [0.29, 1.75, 33.41], [4.38, 3.22, 32.39], [2.04, 4.66, 50.6], [2.64, 6.11, 49.58], [3.73, 4.66, 48.73], [1.3, 6.11, 48.16], [0.34, 4.66, 47.26], [4.09, 6.11, 46.35], [1.75, 4.66, 45.86], [2.69, 6.12, 44.94], [3.63, 4.66, 44.03], [1.28, 6.11, 43.56], [0.33, 4.66, 42.65], [4.11, 6.12, 41.73], [1.75, 4.66, 41.26], [2.69, 6.12, 40.35], [3.63, 4.66, 39.43], [1.28, 6.11, 38.96], [0.33, 4.66, 38.05], [4.11, 6.11, 37.11], [1.73, 4.66, 36.61], [2.69, 6.12, 35.75], [3.64, 4.66, 34.83], [1.37, 6.12, 34.24], [0.28, 4.66, 33.45], [4.39, 6.09, 32.38], [2.04, 7.57, 50.6], [2.64, 9.03, 49.58], [3.73, 7.57, 48.73], [1.3, 9.03, 48.16], [0.34, 7.57, 47.26], [4.09, 9.03, 46.35], [1.75, 7.57, 45.86], [2.69, 9.03, 44.94], [3.63, 7.57, 44.03], [1.28, 9.02, 43.56], [0.33, 7.57, 42.65], [4.11, 9.03, 41.73], [1.75, 7.57, 41.26], [2.69, 9.03, 40.35], [3.63, 7.57, 39.43], [1.28, 9.02, 38.96], [0.33, 7.57, 38.05], [4.11, 9.02, 37.11], [1.73, 7.57, 36.62], [2.69, 9.02, 35.74], [3.65, 7.57, 34.8], [1.37, 9.02, 34.24], [0.29, 7.56, 33.4], [4.42, 9.03, 32.36]], "relaxed_positions_A": [[1.19, 4.85, 7.0], [3.54, 2.43, 7.57], [1.18, 0.0, 10.21], [3.53, 2.42, 10.79], [1.18, 2.43, 13.3], [3.53, 4.85, 13.89], [1.18, 2.43, 16.51], [3.53, 0.0, 17.1], [1.18, 4.85, 19.61], [3.53, 2.43, 20.2], [1.18, 0.0, 22.82], [3.53, 2.43, 23.41], [1.15, 2.43, 25.96], [3.48, 4.85, 26.51], [1.06, 2.41, 29.21], [3.44, 14.54, 29.65], [1.19, 9.7, 7.0], [3.54, 7.28, 7.57], [1.18, 4.85, 10.21], [3.53, 7.27, 10.79], [1.18, 7.28, 13.3], [3.53, 9.7, 13.89], [1.18, 7.28, 16.51], [3.53, 4.85, 17.1], [1.18, 9.7, 19.61], [3.53, 7.28, 20.2], [1.18, 4.85, 22.82], [3.53, 7.28, 23.41], [1.15, 7.27, 25.98], [3.49, 9.69, 26.47], [1.07, 7.29, 29.25], [3.46, 4.84, 29.72], [1.19, 14.55, 7.0], [3.54, 12.13, 7.57], [1.18, 9.7, 10.21], [3.53, 12.12, 10.79], [1.18, 12.13, 13.3], [3.53, 14.56, 13.89], [1.18, 12.13, 16.51], [3.53, 9.7, 17.1], [1.18, 14.56, 19.61], [3.53, 12.13, 20.2], [1.18, 9.7, 22.82], [3.53, 12.13, 23.41], [1.15, 12.13, 25.93], [3.49, 0.0, 26.44], [1.06, 12.13, 29.16], [3.44, 9.73, 29.68], [2.08, 10.48, 50.57], [2.68, 11.94, 49.55], [3.77, 10.48, 48.7], [1.34, 11.94, 48.12], [0.38, 10.48, 47.23], [4.13, 11.94, 46.32], [1.79, 10.48, 45.83], [2.73, 11.94, 44.91], [3.67, 10.48, 44.0], [1.31, 11.93, 43.53], [0.37, 10.48, 42.62], [4.15, 11.94, 41.7], [1.79, 10.48, 41.23], [2.73, 11.94, 40.32], [3.67, 10.48, 39.4], [1.31, 11.93, 38.93], [0.37, 10.48, 38.02], [4.13, 11.94, 37.11], [1.77, 10.48, 36.59], [2.74, 11.94, 35.7], [3.72, 10.48, 34.84], [1.44, 11.93, 34.21], [0.33, 10.48, 33.4], [4.32, 11.93, 32.45], [2.08, 13.39, 50.57], [2.68, 0.29, 49.55], [3.77, 13.39, 48.7], [1.34, 0.29, 48.12], [0.38, 13.39, 47.23], [4.13, 0.29, 46.32], [1.79, 13.39, 45.83], [2.73, 0.29, 44.91], [3.67, 13.39, 44.0], [1.31, 0.29, 43.53], [0.37, 13.39, 42.62], [4.15, 0.29, 41.7], [1.79, 13.39, 41.23], [2.73, 0.29, 40.32], [3.67, 13.39, 39.4], [1.31, 0.29, 38.93], [0.37, 13.39, 38.02], [4.13, 0.29, 37.11], [1.77, 13.39, 36.6], [2.74, 0.29, 35.7], [3.72, 13.4, 34.83], [1.43, 0.29, 34.22], [0.33, 13.38, 33.39], [4.42, 0.29, 32.39], [2.08, 1.75, 50.57], [2.68, 3.2, 49.55], [3.77, 1.75, 48.7], [1.34, 3.2, 48.12], [0.38, 1.75, 47.23], [4.13, 3.2, 46.32], [1.79, 1.75, 45.83], [2.73, 3.2, 44.91], [3.67, 1.75, 44.0], [1.31, 3.2, 43.53], [0.37, 1.75, 42.62], [4.15, 3.2, 41.7], [1.79, 1.75, 41.23], [2.73, 3.2, 40.32], [3.67, 1.75, 39.4], [1.31, 3.2, 38.93], [0.37, 1.75, 38.02], [4.13, 3.2, 37.11], [1.77, 1.75, 36.6], [2.74, 3.2, 35.7], [3.72, 1.74, 34.82], [1.44, 3.2, 34.21], [0.34, 1.75, 33.38], [4.33, 3.21, 32.45], [2.08, 4.66, 50.57], [2.68, 6.11, 49.55], [3.77, 4.66, 48.7], [1.34, 6.11, 48.12], [0.38, 4.66, 47.23], [4.13, 6.11, 46.32], [1.79, 4.66, 45.83], [2.73, 6.12, 44.91], [3.67, 4.66, 44.0], [1.31, 6.11, 43.53], [0.37, 4.66, 42.62], [4.15, 6.12, 41.7], [1.79, 4.66, 41.23], [2.73, 6.12, 40.32], [3.67, 4.66, 39.4], [1.31, 6.11, 38.93], [0.37, 4.66, 38.02], [4.13, 6.11, 37.11], [1.77, 4.66, 36.59], [2.74, 6.12, 35.7], [3.72, 4.66, 34.85], [1.44, 6.11, 34.21], [0.32, 4.66, 33.41], [4.35, 6.1, 32.43], [2.08, 7.57, 50.57], [2.68, 9.02, 49.55], [3.77, 7.57, 48.7], [1.34, 9.02, 48.12], [0.38, 7.57, 47.23], [4.13, 9.02, 46.32], [1.79, 7.57, 45.83], [2.73, 9.03, 44.91], [3.67, 7.57, 44.0], [1.31, 9.02, 43.53], [0.37, 7.57, 42.62], [4.15, 9.03, 41.7], [1.79, 7.57, 41.23], [2.73, 9.03, 40.32], [3.67, 7.57, 39.4], [1.31, 9.02, 38.93], [0.37, 7.57, 38.02], [4.13, 9.02, 37.11], [1.77, 7.57, 36.6], [2.74, 9.02, 35.7], [3.73, 7.57, 34.82], [1.43, 9.02, 34.21], [0.34, 7.56, 33.37], [4.39, 9.03, 32.41]], "largest_force_eV_per_A": 0.052}, "run_times": ["structure search with the learned potential PET-MAD and D3 (168 atoms): 284 s on 16 vCPUs (AMD EPYC).", "r²SCAN+rVV10 potentials and edges of a bulk crystal in our DFT code, 2 runs (4 to 6 atoms): 3 to 4 s each on 16 vCPUs (AMD EPYC).", "HSE06 band edges of a bulk crystal in our DFT code, 2 runs (4 to 6 atoms): 5 to 8 s each on 16 vCPUs (AMD EPYC, Intel Xeon).", "r²SCAN+rVV10 relaxation of a slab in our DFT code, 3 runs (48 to 168 atoms): 38 to 807 s each on 16 vCPUs (AMD EPYC, Intel Xeon).", "r²SCAN+rVV10 single point of a slab in our DFT code, 3 runs (48 to 168 atoms): 35 to 281 s each on 16 vCPUs (AMD EPYC)."]}